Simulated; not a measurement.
{"property": "local vibrational modes of a defect", "host": "4H-SiC", "formula": "SiC", "defect": "Si on a site of C paired with vanadium (V, which isn't a vacancy) on a site of Si", "symbol": "Si_C–V_Si", "charge": "-1", "space_group_of_the_host": "P6_3mc", "series": ["Local modes of Si on a site of C paired with another defect, in 4H-SiC", "Local modes of Si_C–V_Si in 4H-SiC, by charge", "Local modes of Si_C–V_Si(-1) across hosts"], "method": "Every value is calculated by DFT, and not measured, in the plane-wave PAW program VASP 6.6.1, and is in the meta-GGA r²SCAN unless it's under another method's name. The cell has 96 sites, on the lattice of r²SCAN in our DFT code, with one mean-value k-point, a cutoff of 500 eV and the PAW files C_GW_new, Si and V_sv_GW. Its charge has a uniform background, and its forces no correction for that. Each run began with a rough one in PBEsol, from neutral atoms, whose mismatch in charge can set off a BRMIX warning there. The form and spin that it starts from were the lowest at this charge in HSE06, in a search of many sites, shapes and spins in our DFT code, on an earlier build, in which this charge is stable for some Fermi levels. That leaves out states whose carrier spreads into the host's bands. Such a search misses a lower form in about 4% of cases. r²SCAN relaxed that start, and moved the light atom (Si#1) by ±0.02 Å along three axes. The other force constants began as the perfect supercell's in r²SCAN, with guessed springs for new bonds. Those that a local mode needs were then calculated, by further moves along it, until at least 95% of it lay along calculated moves. That analysis is by our own code. To compare methods, the screened hybrid HSE06 and the GGAs PBEsol and RPBE were each set to relax the defect in that cell, and to move one light atom there along its stiffest axis. All keep that one lattice. Each method's own would change its values. There is no dispersion term, spin–orbit coupling, temperature or zero-point expansion of the lattice.", "lab_check": "For modes of heavier atoms, r²SCAN passed a check against 45 measured lines in semiconductors, with none in an oxide. It found no mode for one. Its harmonic values of the rest were 2.0% off on average and 9% at worst, and its changes between defects in one host were 8% off, with the right sign in 269 of the 270 that were over 3%. HSE06 was about 2% off, and PBEsol and RPBE 3 to 4% too low. Over both H and heavier atoms, 45 isotope shifts were 4.6% off. Most of the measured lines were read in abstracts, reviews and tables, and no mode in a gap of the host's bands was among them.", "known_error": "In 95 defects in oxides, nitrides and other crystals with wide gaps, a cell of about twice this size changed local modes by 0.5% on average and 2.6% at most, but for one that relaxed otherwise. A 2×2×2 k-mesh changed those of about 120 defects by 0.2% on average and 3% at most. Harder PAW files at 950 eV changed 115 defects' modes by 0.5% on average and 7% at most. Moving every atom changed three defects' by at most 0.2%. A mode near a band's edge can count as local in one cell and not in another, and one can be missed if it's weakly localised, above all in a gap, or if it lies mostly on a displaced neighbour. Under 1,000 cm⁻¹ HSE06's values, which come from its forces, are now and then rough. ", "definitions": "A local mode here lies outside the perfect crystal's phonon bands (over 1% above their top, or in a gap and 2.5% clear of them), and has at least 30% of its kinetic energy on the light atoms and their neighbours. The defect's other atoms may have modes of their own, which are given apart, and only where they were calculated and lie over 2% above the bands. The point group is that of the atoms within about 3 Å of the defect, to 0.05 Å. Modes that it makes degenerate are given as one, at their mean, since the cell's shape and its k-points can split them, and can lower the point group too. Wavenumbers are harmonic unless they're called anharmonic, and are for each element's commonest isotope. Whether a mode shows in infrared absorption or Raman scattering isn't calculated. A light atom's force constants and own wavenumbers are with every other atom held, along its three principal axes, and aren't lines of a spectrum. Its quartiles are those of the wavenumbers among which its kinetic energy along that axis is shared once all atoms move. Inside the host's bands these are rough, since they rest mostly on the perfect crystal's force constants, and are no sharp lines. A small v is a vacancy.", "notes": ["In the run with a net spin of 0 μB the energy stopped changing before the density was self-consistent, so that energy is rough."], "structure_in_r²SCAN": {"shape": "One Si lies on a 4-fold site of C, with 3 Si at 2.17 Å and 1 V at 2.27 Å. One V lies 0.68 Å from a 4-fold site of Si, with 4 C at 2.00 to 2.41 Å and 4 Si at 2.27 to 2.63 Å. Those two atoms are 2.27 Å apart.", "point_group": "C3v", "atoms_Å": {"Si#1": "0.000 0.000 0.000", "Si#2": "1.689 -0.974 0.958", "Si#3": "-0.001 1.950 0.960", "Si#4": "-1.691 -0.975 0.956", "V#5": "-0.003 -0.002 -2.273"}, "largest_force_left_eV/Å": 0.002}, "electrons_in_r²SCAN": {"net_spin_μB": 2, "moments_in_the_atoms'_spheres_μB": {"V#5": 1.37}, "least_gap_within_one_spin_at_the_k_point_eV": 1.11, "energies_of_other_net_spins_above_it_unrelaxed_eV": {"0 μB, with every electron paired (opposed spins weren't tried, and may lie lower)": 0.9, "4 μB": 2.11}}, "top_of_the_host's_phonon_bands_in_r²SCAN": "956 cm⁻¹, from the force constants of a perfect cell of 160 sites. Those lack the long-range field of the longest longitudinal optical waves, which may lie higher, or in a gap. Without that field a gap among the optical bands can also close, and a mode in it then isn't listed.", "local_modes": "In r²SCAN none was found about Si#1, whose motion is shared among the host's own modes, or only weakly localised.", "light_atoms_in_r²SCAN": [{"atom": "Si#1", "neighbours_Å": {"Si#2": 2.172, "Si#4": 2.174, "Si#3": 2.174, "V#5": 2.273}, "principal_axes": [{"axis": "0.19 0.04 0.98", "force_constant_eV/Å²": 23.6, "own_wavenumber_cm⁻¹": 479, "quartiles_cm⁻¹": [260, 480, 610]}, {"axis": "0.15 0.99 -0.07", "force_constant_eV/Å²": 23.2, "own_wavenumber_cm⁻¹": 474, "quartiles_cm⁻¹": [240, 420, 640]}, {"axis": "0.97 -0.16 -0.18", "force_constant_eV/Å²": 23.0, "own_wavenumber_cm⁻¹": 473, "quartiles_cm⁻¹": [250, 420, 630]}]}], "own_wavenumber_of_Si#1_along_its_stiffest_axis": {"by_method_cm⁻¹": {"r²SCAN": 479, "HSE06": 479, "PBEsol": 466, "RPBE": 472}, "methods'_range_as_%_of_their_mean": 2.9}, "bonds_by_method_Å": {"mean from Si#1 to Si#2, Si#4 and Si#3": {"r²SCAN": 2.173, "HSE06": 2.174, "PBEsol": 2.191, "RPBE": 2.184}}, "host_crystal": {"primitive_cell_Å": ["3.0779 0.0000 0.0000", "-1.5390 2.6655 0.0000", "0.0000 0.0000 10.0772"], "supercell_matrices": {"96 sites": [[4, 2, 0], [-2, 2, 0], [1, 2, 1]]}}, "run_times": ["r²SCAN relaxation, force constants and local modes, in VASP, in the small cell (96 atoms): 4,578 s on 16 vCPUs (AMD EPYC).", "HSE06 relaxation and displacements, in VASP, in the small cell (96 atoms): 4,435 s on 32 vCPUs (AMD EPYC).", "PBEsol relaxation and displacements, in VASP, in the small cell (96 atoms): 518 s on 16 vCPUs (Intel Xeon).", "RPBE relaxation and displacements, in VASP, in the small cell (96 atoms): 538 s on 16 vCPUs (AMD EPYC).", "r²SCAN single point at another spin, in VASP, in the small cell, 2 runs (96 atoms): 301 to 361 s each on 16 vCPUs (AMD EPYC)."]}